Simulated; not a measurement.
{"formula": "Mn4P6N12S", "space_group": "I-43m", "property": "surface energy and band edges", "of": {"face": "(2 1 1)", "terminations": ["2 N, with N at 0.38 Å beneath it as cut", "2 P, with 2 N at 0.29 Å and N at 0.44 Å beneath it as cut"]}, "method": {"name": "r²SCAN on a slab, with HSE06 for the band edges that are marked so", "program": "dft"}, "notes": ["The cut breaks 4.7 P–N (1.63 Å), 3.5 Mn–N (2.11 Å) and 1.2 Mn–S (2.40 Å) bonds per nm², for the two new faces together.", "The slab's two sides differ, so its energy and stress are their means, and any pair of numbers is in the order of the terminations.", "The slab is bare and stoichiometric. A learned potential (PET-OMat) chose its cut and starting positions, from which r²SCAN relaxed it, with its middle held.", "The remaining notes are on the crystal's structure and ground state.", "r²SCAN can choose the wrong magnetic order, or give one to a crystal that really has none."], "caution": "Some of these results are doubtful; see the notes after them.", "values": {"mean_surface_energy_J_per_m2": null, "ionisation_energy_eV": null, "electron_affinity_eV": null}, "structure": {"cell": {"a": 8.31}, "sites": [["Mn", "8c", 0.1669, 0.1669, 0.1669], ["P", "12d", 0.25, 0.5, 0], ["N", "24g", 0.1424, 0.1424, 0.4182], ["S", "2a", 0, 0, 0]], "relaxed_in": "r²SCAN", "starting_structure": "a guess, made by putting other elements into another crystal's structure, and relaxing or resizing it with learned potentials", "slab": {"atoms": 138, "thickness_A": 20.4, "surface_cell": {"a": 7.2, "b": 11.75, "gamma": 90.0}}}, "ground_state": {"method": "r²SCAN", "program": "dft", "energy_above_hull_meV_per_atom": 0, "magnetic_order": "antiferromagnetic"}, "notes_on_the_results": {"notes": ["The slab, or the cell that it's set against, may not have kept the crystal's state of spins and orbitals, since the slab has under a quarter of that cell's gap. So its figures are unreliable, and none is given as a value.", "The remaining notes are on the crystal's structure and ground state.", "Without a U, the gap in r²SCAN of a compound with moments on an open d shell can be several times too narrow."], "on_the_method": {"known_error": "None applies, since it gives no value."}}, "run_times": {"this_property": ["The learned potential PET-OMat, first guess at the structure, which DFT may not use (23 atoms): 9 s on 4 vCPUs (Intel Xeon).", "The learned potential PET-OMat, screening and relaxations of candidate slabs, 4 runs: from 80 s (at most 96 atoms, 1 face) to 7.5 min (at most 200 atoms, 4 faces) on 16 vCPUs, summing to 19 min.", "r²SCAN single point, 20 runs (spin-polarised): from 26 s (23 atoms, 96 k-points) to 25 min (138 atoms, 40 k-points, cell with vacuum) on 16 vCPUs, summing to 81 min.", "r²SCAN single point, 3 runs (23 atoms, spin-polarised): from 27 s (54 k-points) to 33 s (45 k-points) on 4 vCPUs (AMD EPYC), summing to 87 s.", "r²SCAN relaxation in a fixed cell, 7 runs (spin-polarised, cell with vacuum): from 69 s (69 atoms, 4 k-points, 11 steps) to 5.0 min (138 atoms, 8 k-points, 8 steps) on 16 vCPUs (AMD EPYC), summing to 18 min.", "r²SCAN single point with band energies, 2 runs (spin-polarised, cell with vacuum): 2.5 min (69 atoms, 16 k-points, bands at 20 k-points) and 6.2 min (138 atoms, 12 k-points, bands at 14 k-points) on 16 vCPUs (AMD EPYC).", "r²SCAN single point with band energies (23 atoms, 3×3×3 k-mesh, bands at 1 k-point, spin-polarised): 13 s on 4 vCPUs (AMD EPYC).", "HSE06 single point with band energies (23 atoms, 3×3×3 k-mesh, bands at 3 k-points, spin-polarised): 47 s on 16 vCPUs (AMD EPYC).", "HSE06 single point, 3 runs (spin-polarised, cell with vacuum): from 3.1 min (46 atoms, 9 k-points) to 13 min (92 atoms, 6 k-points) on 16 vCPUs (AMD EPYC), summing to 25 min.", "Together these used 41 vCPU-hours.", "These runs were for 4 cuts of its faces together."]}}